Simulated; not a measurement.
{"formula": "AgInGa4Te8", "space_group": "C2", "property": "lattice thermal conductivity", "of": {"temperature_K": 300}, "method": {"name": "the phonons' Boltzmann equation with three-phonon, four-phonon and isotope scattering, and wave-like tunnelling between branches, on forces from r²SCAN+rVV10", "program": "The DFT code, phono3py 4.13 and FourPhonon 1.3, with our own scripts for the force constants", "known_error": "In our test of r²SCAN near 300 K on 44 crystals that are bonded in three dimensions, it lay typically 13% above single crystals' measured values and 50% above polycrystals', and one in ten was off by a factor of 2."}, "notes": ["In and Ga are ordered here on sites with like surroundings, over which a real sample may mix them at random. The conductivity is the ordered model's. Scattering by disorder is left out, so the disordered alloy's may be several times lower, above all where it mixes unlike masses.", "The conductivity is a mean over directions, for the perfect lattice as it is at 0 K, whether or not that survives to this temperature.", "The force constants were fitted to the forces in 142 randomly displaced supercells, with Born charges found by perturbation theory with r²SCAN.", "The strongest bonds set the cubic forces' share, which says little of a loosely held atom.", "The carriers' medians are weighted by the heat that each mode carries, and that of the free path needn't be the product of the other two. These medians follow whichever modes still carry the heat, so more scattering can raise them.", "Branches are counted from the lowest at each wavevector.", "The phonons' mesh has 490 wavevectors, and a listed mode's share of the heat is that of all its equivalent wavevectors together. The modes nearest Γ also stand for the longer waves that the mesh misses, so their shares, and those of the lowest frequencies, depend on the mesh.", "Tunnelling between branches is in the conductivity, and is left out of the shares of the heat and of the medians.", "An element's sites are numbered in the order in which the structure lists them.", "Wavevectors q are in the reciprocal axes of the conventional cell.", "The values leave out spin–orbit coupling.", "The remaining notes are on the crystal's structure and ground state.", "r²SCAN+rVV10 puts Cu's and Ag's filled d levels too high, so such a compound's gap is typically 0.6 to 1.1 eV too narrow, and can close.", "With spin–orbit coupling a gap in r²SCAN+rVV10 is usually too narrow, so it needn't be nearer the real one than the gap without."], "values": {"conductivity_W_per_m_K": 2.6, "conductivity_by_axis_W_per_m_K": {"a": 2.5, "b": 2.7, "c": 2.5}, "isotopically_pure_conductivity_W_per_m_K": 2.6, "conductivity_in_100_nm_grains_W_per_m_K": 1.4, "conductivity_by_axis_within_one_100_nm_grain_W_per_m_K": {"a": 1.4, "b": 1.5, "c": 1.4}, "frequency_below_which_heat_is_carried_in_100_nm_grains_cm-1": {"50%": 30, "90%": 65}, "percent_of_heat_by_the_lowest_three_branches_in_100_nm_grains": 66, "lattice_thermal_diffusivity_mm2_per_s": 2.0, "isochoric_heat_capacity_MJ_per_m3_K": 1.27, "heat_carriers": {"median_free_path_nm": 88, "median_speed_km_per_s": 1.6, "median_lifetime_ps": 44, "percent_of_heat_capacity_that_carries_half_the_heat": 0.73}, "frequency_below_which_heat_is_carried_cm-1": {"50%": 25, "90%": 52}, "percent_of_heat_by_frequency_cm-1": {"0 to 10": 3, "10 to 20": 30, "20 to 30": 32, "30 to 40": 19, "40 to 50": 5, "50 to 60": 4, "60 to 70": 3, "over 70": 4}, "percent_of_heat_by_branch": {"1": 32, "2": 25, "3": 22, "4": 5, "5": 3, "6": 1, "7 to 42": 12}, "modes_that_carry_the_most_heat": [{"branch": 3, "at": "q = (0, 1/5, 0)", "equivalent_wavevectors": 2, "frequency_cm-1": 16, "speed_km_per_s": 2.9, "lifetime_ps": 100, "percent_of_heat": 2.5}, {"branch": 3, "at": "q = (1/7, 0, 0)", "equivalent_wavevectors": 2, "frequency_cm-1": 17, "speed_km_per_s": 3.0, "lifetime_ps": 98, "percent_of_heat": 2.5}, {"branch": 3, "at": "q = (0, 0, 1/7)", "equivalent_wavevectors": 2, "frequency_cm-1": 18, "speed_km_per_s": 3.0, "lifetime_ps": 99, "percent_of_heat": 2.5}, {"branch": 3, "at": "q = (1/7, 1/5, 0)", "equivalent_wavevectors": 4, "frequency_cm-1": 27, "speed_km_per_s": 3.1, "lifetime_ps": 46, "percent_of_heat": 2.2}, {"branch": 3, "at": "q = (0, 1/5, 1/7)", "equivalent_wavevectors": 4, "frequency_cm-1": 27, "speed_km_per_s": 3.1, "lifetime_ps": 42, "percent_of_heat": 2.0}, {"branch": 1, "at": "q = (0, 0, 1/7)", "equivalent_wavevectors": 2, "frequency_cm-1": 7, "speed_km_per_s": 1.4, "lifetime_ps": 310, "percent_of_heat": 1.7}, {"branch": 1, "at": "q = (0, 1/5, 1/7)", "equivalent_wavevectors": 4, "frequency_cm-1": 12, "speed_km_per_s": 1.5, "lifetime_ps": 150, "percent_of_heat": 1.6}, {"branch": 2, "at": "q = (0, 0, 1/7)", "equivalent_wavevectors": 2, "frequency_cm-1": 12, "speed_km_per_s": 2.2, "lifetime_ps": 110, "percent_of_heat": 1.5}], "heat_capacity_weighted_anharmonic_linewidth_percent_of_frequency": 1.2, "cubic_forces_at_classical_thermal_displacements_percent_of_harmonic": 20, "four_phonon_percent_of_heat_carrying_phonons_scattering": 12, "tunnelling_percent_of_conductivity": 3}, "structure": {"cell": {"a": 8.652, "b": 11.828, "c": 8.65, "beta": 90.25}, "sites": [["Ag", "2a", 0, 0, 0], ["In", "2b", 0, 0.5052, 0.5], ["Ga", "2a", 0, 0.5145, 0], ["Ga", "2b", 0, 0.99, 0.5], ["Ga", "4c", 0.2379, 0.7528, 0.2463], ["Te", "4c", 0.0079, 0.366, 0.2352], ["Te", "4c", 0.0204, 0.8635, 0.7429], ["Te", "4c", 0.2319, 0.1395, 0.4861], ["Te", "4c", 0.2452, 0.6398, 0.9879]], "relaxed_in": "r²SCAN+rVV10", "starting_structure": "a guess, made by putting other elements into another crystal's structure, and relaxing or resizing it with learned potentials"}, "ground_state": {"method": "r²SCAN+rVV10", "program": "dft", "energy_above_hull_meV_per_atom": 0, "magnetic_order": "none"}, "notes_on_the_results": {"notes": ["The conductivity would be 15% higher without four-phonon scattering, and unchanged in the relaxation-time approximation.", "Our own correction for the longest sound waves, which phono3py's mesh samples poorly, gives 14% of the conductivity.", "The grains' walls are taken to scatter every phonon. The conductivity in grains includes 0.07 W/(m K) of tunnelling, which was calculated again with the walls' scattering added to the modes' widths. The values by axis within one grain include tunnelling.", "By the fitted force constants, the lowest optical mode at Γ is 30 cm⁻¹, with 61% of its kinetic energy on Te (22% on Te1 and 21% on Te2), 18% on Ga (11% on Ga3) and 11% on Ag; and the lowest mode of the waves that double the cell, at q = (0, 0, 1/2), is 25 cm⁻¹, moving the atoms mostly along a, with 62% of its kinetic energy on Te (33% on Te4 and 15% on Te1), 19% on Ag and 18% on Ga. Under 40 cm⁻¹ the fit can be off by tens of cm⁻¹, and can hide a weak instability. A mode can be low because its atoms are heavy, so these shares needn't show which atom is held most loosely.", "A separate calculation of its harmonic spectrum, by frozen waves, found no imaginary mode at its own wavevectors."]}, "run_times": {"this_property": ["Drawing of randomly displaced supercells: 2 s on 4 vCPUs (AMD EPYC).", "r²SCAN+rVV10 single point, 146 runs: from 12 s (42 atoms, 4 k-points) to 98 s (70 atoms, 6 k-points) on 16 vCPUs (Intel Xeon), summing to 70 min.", "r²SCAN DFPT permittivity and Born charges with their ground state (14 atoms, 96 k-points, further k-points of its own for the field's response): 12 min on 16 vCPUs (Intel Xeon).", "phono3py and FourPhonon, phonon Boltzmann transport with three-phonon scattering and randomly sampled four-phonon processes, after a fit of force constants to given forces (14 atoms, 490 three-phonon q-points): 7.5 min on 16 vCPUs (Intel Xeon).", "Together these used 24 vCPU-hours."]}}